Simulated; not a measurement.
{"material": "Pm-3m SrMg(100) on P2₁/c Ba₂Bi₂O₅(011)", "family": "metals on semiconductors and insulators", "design": {"substrate": "Ba2Bi2O5", "film": "SrMg", "fit": 1}, "method": "One abrupt interface between two stoichiometric slabs in vacuum, at 0 K, with the film strained to the substrate. Indices are on the axes of each space group's standard setting. Each crystal was relaxed beforehand in r²SCAN+rVV10 in VASP. The learned potential PET-MAD ranked its faces and endings, and with D3 chose the arrangement, and but for magnetic metals and some other magnets set the film's thinning and inner displacements and each slab's far face, which DFT holds as they are. r²SCAN+rVV10 in our DFT code (PAW, 480 eV, dipole correction) relaxed up to 6 Å on each side of the interface, and the same atoms of each slab alone, for up to three pairs of endings. The values are those of the pair with the highest work of separation less the cost of its two cuts, which is the potential's less what the bare slabs gain in DFT. Band edges are those of the unstrained bulk crystals in HSE06, plus any spin–orbit shift from r²SCAN in VASP, lined up by the atoms' potentials in each slab's middle, and followed to the interface along any field there.", "check_against_measurements": {"summary": "The barriers were compared with published measurements on 249 pairs, whatever face was measured and with a pair's two barriers related by its measured gap, and were 0.45 eV off for electrons and 0.53 for holes (root mean square), with the largest misses on wide gaps. Their differences between two substrates under one metal beat predicting none, though for electrons only narrowly without the gaps of over 5 eV, but those between two metals on one substrate didn't: they were 0.44 eV off against 0.38, though 70% of those measured at 0.2 eV or more had the right sign. The works were compared with those of 62 pairs, mostly from liquid drops on ceramics or glass and then raised by 28% (the median by which the solid metals' calculated surface energies exceed their liquids' measured surface tensions), and were 0.76 J/m² too high on average, most of all on nitrides, SiC and diamond, and their differences were worse than predicting none (1.04 against 0.54 J/m²). The dipole is unchecked. Where two metals' barriers were calculated to differ by 0.65 eV or more, the measured difference was typically a third of that, so a ranking of metals is the calculation's, and may not hold in real contacts. The 25 electron barriers that were calculated at 0.6 eV or less, with 1.5 eV or more for holes, were 0.5 eV too low on average. About a fifth of the library was added after this comparison: most of its magnets, ordered alloys and semimetals, every crystal of over 24 atoms, and those with Pr, Nd or a noble gas. Eleven electron barriers with those metals, seven of them Cr's, were then 0.77 eV off, or 0.43 without Cr on BN, which was 2.2 eV too low. Three more were stopped unfinished.", "properties": {"electron barrier": {"bar": "missed, with an error in a change of substrate of 0.63 eV, against a bar of 0.40 and 1.31 for predicting no change", "least_change_taken_as_resolved": "0.65 eV"}, "hole barrier": {"bar": "missed, with an error in a change of substrate of 0.80 eV, against a bar of 0.40 and 1.71 for predicting no change", "least_change_taken_as_resolved": "0.8 eV"}}, "failed": {"a barrier's change between two metals on one substrate": "an error of 0.44 eV, against a bar of 0.40 and 0.38 for predicting no change", "work of separation": "an error in a change of 1.04 J/m², against a bar of 0.45 and 0.54 for predicting no change"}}, "known_limit": "Against measurements of liquid metals on crystals with a gap, this method's works of separation did worse than predicting no change. They are those of ideal, clean faces, and can be many times the measured ones, above all on diamond, SiC and nitrides.", "warnings": ["Nothing tests how far the two crystals would react in time, or whether this interface could be grown. Other faces, endings or oxygen contents can give very different values."], "caution": "Some of these results are doubtful; see the notes after them.", "substrate": {"formula": "Ba2Bi2O5", "space_group": "P2_1/c", "lattice_lengths_A": [7.339, 7.543, 6.07], "face": "(011)", "cells_in_the_ending": 1, "outer_planes_before_relaxing": "BiO, BaO at 0.5 Å, O₂ at 0.9 Å, BaBi at 1.2 Å", "on_the_relaxed_bare_face": "each element's outermost atom lies at a depth of 0.0 Å for Bi, 0.4 Å for O and 0.5 Å for Ba", "hse06_gap_eV": 2.73, "r2scan_rvv10_gap_without_spin_orbit_coupling_eV": 2.18, "spin_orbit_coupling_included": true, "bare_ionisation_energy_eV": 4.58, "bare_electron_affinity_eV": 1.85}, "film": {"formula": "SrMg", "space_group": "Pm-3m", "lattice_lengths_A": [4.179, 4.179, 4.179], "face": "(100)", "cells_in_the_ending": 1, "outer_planes_before_relaxing": "Mg, Sr at 2.1 Å", "on_the_relaxed_bare_face": "each element's outermost atom lies at a depth of 0.0 Å for Mg and 1.9 Å for Sr", "note": "The lattice lengths are the unstrained crystal's, and the bare levels the strained film's.", "bare_work_function_eV": 3.39}, "fit": "8 cells of SrMg(100) on 2 of Ba₂Bi₂O₅(011), with [012] along [01-1], in 141.2 Å² and 192 atoms; the film is strained by +3.7% and −2.6% in the plane and −0.3% along its normal", "values": {"electron_barrier_eV": -0.03, "hole_barrier_eV": 2.76, "work_of_separation_J_per_m2": 1.9, "shortest_distance_across_A": 1.9, "interface_dipole_eV": 1.57}, "standard_errors": {"electron_barrier_eV": 0.2, "hole_barrier_eV": 0.2, "interface_dipole_eV": 0.2}, "definitions": {"electron_barrier_eV": "The substrate's conduction edge less the Fermi level.", "hole_barrier_eV": "The Fermi level less the substrate's valence edge.", "work_of_separation_J_per_m2": "The energy to part the interface into two relaxed slabs, with the film still strained.", "shortest_distance_across_A": "The shortest distance between an atom of the substrate and one of the film.", "interface_dipole_eV": "How far joining raises the film's levels against the substrate's, from where a common vacuum level puts them.", "standard_errors": "Rough allowances for tied endings, a field in a slab, charge in r²SCAN's bands or a semimetal's gap on the k-mesh. They aren't statistical, and leave out the method's own error."}, "search": ["the learned potential PET-MAD, with D3's dispersion, relaxed 32 placings of 2 pairs of endings, and has a work of separation of 1.50 J/m² for this one", "Ba₂Bi₂O₅ ends, before relaxing and in one cell of its face, in BiO, BaO at 0.5 Å, O₂ at 0.9 Å, BaBi at 1.2 Å", "SrMg ends, before relaxing and in one cell of its face, in Mg, Sr at 2.1 Å"], "other_endings": ["in the same DFT with SrMg ending in Sr, Mg at 2.1 Å, which ranks 0.99 J/m² behind: electron barrier 0.15 eV, hole barrier 2.58 eV, dipole +0.79 eV and work of separation 0.92 J/m², with a bare work function of 2.79 eV for SrMg and Sr–O nearest across (its joined cell's furthest atom, of Sr, moved 1.23 Å; less sure, for a rearranged joined cell and the start of a reaction or of mixing)"], "bonding": "shortest distance across 1.90 Å (Mg–O, the film's atom first); contacts within 1.17 times their covalent radii and 0.7 Å of both atoms' shortest: Mg–O 8.5 per nm² at 1.90–2.05 Å, Sr–O 1.4 per nm² at 2.39–2.50 Å, Mg–Bi 0.7 per nm² at 2.88 Å, Sr–Bi 3.5 per nm² at 3.24–3.64 Å, Mg–Ba 0.7 per nm² at 3.88 Å", "structure": {"cell_A": [[1.117, 9.617, 0.0], [-14.679, 0.0, 0.0], [0.0, 0.0, 43.2]], "symbols": "Bi O O Ba O O Bi Ba O O Ba Bi O O Ba O O Bi Bi O O Ba O O Bi Ba O O Ba Bi O O Ba O O Bi Bi O O Ba O O Bi Ba O O Ba Bi O O Ba O O Bi Bi O O Ba O O Bi Ba O O Ba Bi O O Ba O O Bi Bi O O Ba O O Bi Ba O O Ba Bi O O Ba O O Bi Bi O O Ba O O Bi Ba O O Ba Bi O O Ba O O Bi Bi O O Ba O O Bi Ba O O Ba Bi O O Ba O O Bi Bi O O Ba O O Bi Ba O O Ba Bi O O Ba O O Bi Sr Mg Sr Mg Sr Mg Sr Mg Sr Mg Sr Mg Sr Mg Sr Mg Sr Mg Sr Mg Sr Mg Sr Mg Sr Mg Sr Mg Sr Mg Sr Mg Sr Mg Sr Mg Sr Mg Sr Mg Sr Mg Sr Mg Sr Mg Sr Mg", "substrate_atoms": 144, "positions_from_the_learned_potential_A": [[-2.26, 7.88, 6.62], [-4.24, 3.05, 7.03], [-3.48, 9.49, 7.01], [-5.89, 7.41, 7.18], [-6.6, 5.0, 7.48], [-3.48, 6.73, 7.77], [-2.89, 1.68, 7.58], [-6.46, 2.09, 7.67], [-0.91, 8.23, 8.16], [-1.57, 3.21, 8.53], [-4.1, 4.61, 9.09], [-0.45, 4.98, 9.14], [-6.87, 0.1, 9.29], [-3.86, 1.54, 9.45], [-3.43, 8.56, 9.86], [-5.99, 6.82, 9.79], [-6.42, 3.79, 10.13], [0.29, 8.51, 10.33], [-2.36, 1.92, 11.22], [-3.11, 6.63, 11.53], [-3.46, 3.64, 11.69], [-6.02, 1.84, 11.69], [-5.56, 8.73, 12.04], [-3.68, 0.75, 12.33], [-1.8, 5.27, 12.38], [-5.46, 5.73, 12.42], [-1.12, 2.21, 13.11], [-0.56, 7.02, 13.11], [-3.0, 8.31, 13.8], [0.68, 8.77, 13.83], [-5.89, 3.68, 13.89], [-2.9, 5.31, 14.17], [-3.56, 2.59, 14.52], [-6.12, 0.78, 14.53], [-5.33, 7.45, 14.72], [0.12, 2.52, 14.98], [-1.24, 5.61, 15.92], [-3.12, 0.68, 16.18], [-2.34, 7.35, 16.37], [-4.9, 5.54, 16.37], [-5.56, 2.82, 16.72], [-2.56, 4.45, 17.0], [-0.68, 8.98, 17.06], [-4.34, 9.43, 17.1], [0.0, 5.92, 17.79], [-0.56, 1.11, 17.79], [-3.0, 2.4, 18.48], [-6.66, 2.86, 18.51], [-4.78, 7.38, 18.57], [-1.78, 9.02, 18.85], [-2.45, 6.23, 19.18], [-4.98, 4.49, 19.22], [-5.33, 1.54, 19.4], [-6.11, 6.2, 19.62], [-0.19, 9.17, 20.45], [-1.97, 4.37, 20.93], [-2.24, 1.31, 21.1], [-3.87, 9.14, 20.89], [-4.55, 6.5, 21.56], [-1.54, 7.98, 21.52], [-0.75, 3.08, 22.0], [-4.42, 3.53, 21.82], [-6.14, 9.36, 22.5], [0.29, 4.7, 23.12], [-2.17, 6.06, 23.17], [-5.83, 6.53, 23.23], [-4.76, 1.28, 22.9], [-2.23, 3.11, 23.47], [-2.47, 0.27, 23.56], [-3.63, 8.32, 24.17], [-4.55, 5.12, 24.06], [-6.09, 0.41, 24.17], [-9.6, 7.88, 6.62], [-11.58, 3.05, 7.03], [-10.82, 9.49, 7.01], [-13.23, 7.41, 7.18], [-13.94, 5.0, 7.48], [-10.82, 6.73, 7.77], [-10.23, 1.68, 7.58], [-13.8, 2.09, 7.67], [-8.25, 8.23, 8.16], [-8.91, 3.21, 8.53], [-11.44, 4.61, 9.09], [-7.79, 4.98, 9.14], [-14.21, 0.1, 9.29], [-11.2, 1.54, 9.45], [-10.77, 8.56, 9.86], [-13.33, 6.82, 9.79], [-13.76, 3.79, 10.13], [-7.05, 8.51, 10.33], [-9.7, 1.92, 11.22], [-10.45, 6.63, 11.53], [-10.8, 3.64, 11.69], [-13.36, 1.84, 11.69], [-12.9, 8.73, 12.04], [-11.02, 0.75, 12.33], [-9.14, 5.27, 12.38], [-12.8, 5.73, 12.42], [-8.46, 2.21, 13.11], [-7.9, 7.02, 13.11], [-10.34, 8.31, 13.8], [-6.66, 8.77, 13.83], [-13.23, 3.68, 13.89], [-10.24, 5.31, 14.17], [-10.9, 2.59, 14.52], [-13.46, 0.78, 14.53], [-12.67, 7.45, 14.72], [-7.21, 2.52, 14.98], [-8.58, 5.61, 15.92], [-10.46, 0.68, 16.18], [-9.68, 7.35, 16.37], [-12.24, 5.54, 16.37], [-12.9, 2.82, 16.72], [-9.9, 4.45, 17.0], [-8.02, 8.98, 17.06], [-11.68, 9.43, 17.1], [-7.34, 5.92, 17.79], [-7.9, 1.11, 17.79], [-10.34, 2.4, 18.48], [-14.0, 2.86, 18.51], [-12.12, 7.38, 18.57], [-9.12, 9.02, 18.85], [-9.78, 6.25, 19.16], [-12.32, 4.52, 19.21], [-12.68, 1.59, 19.53], [-13.46, 6.23, 19.61], [-7.55, 9.24, 20.46], [-9.48, 4.26, 20.78], [-9.69, 1.34, 21.1], [-11.19, 9.32, 21.21], [-11.86, 6.46, 21.72], [-8.84, 8.03, 21.6], [-8.21, 3.12, 21.92], [-11.82, 3.45, 21.7], [-13.58, 8.96, 22.38], [-7.04, 4.98, 22.37], [-9.53, 6.06, 23.16], [-12.96, 7.19, 23.36], [-11.67, 1.61, 23.56], [-9.51, 3.43, 23.52], [-9.73, 0.16, 23.66], [-11.09, 8.09, 23.99], [-11.88, 4.53, 25.26], [-14.48, 1.48, 25.76], [-5.54, 7.54, 36.58], [-7.22, 0.93, 34.51], [-5.53, 7.54, 32.44], [-7.14, 1.0, 30.2], [-5.5, 7.27, 28.67], [-7.41, 0.42, 26.96], [-10.05, 0.32, 36.58], [-10.61, 3.33, 34.51], [-10.04, 0.33, 32.44], [-10.65, 3.77, 30.27], [-10.34, 0.76, 28.43], [-10.96, 2.95, 24.77], [-7.79, 3.93, 36.58], [-8.36, 6.94, 34.51], [-7.79, 3.94, 32.44], [-8.75, 6.89, 30.04], [-7.75, 3.96, 28.06], [-8.4, 7.56, 26.89], [0.11, 8.74, 36.58], [-1.58, 2.13, 34.51], [0.11, 8.74, 32.44], [-1.77, 2.18, 30.53], [0.14, 8.74, 27.83], [-2.06, 3.21, 25.42], [-13.44, 2.73, 36.58], [-14.0, 5.73, 34.51], [-13.43, 2.73, 32.44], [-13.8, 5.9, 30.26], [-13.69, 2.69, 28.6], [-13.76, 4.23, 24.89], [-11.18, 6.34, 36.58], [-11.75, 9.34, 34.51], [-11.18, 6.34, 32.44], [-11.74, 8.63, 30.01], [-11.53, 5.74, 27.22], [-11.23, 9.18, 25.57], [-4.4, 1.53, 36.58], [-4.97, 4.53, 34.51], [-4.4, 1.53, 32.44], [-4.86, 4.27, 30.36], [-4.22, 1.58, 28.07], [-4.63, 4.79, 25.98], [-2.15, 5.13, 36.58], [-2.71, 8.14, 34.51], [-2.14, 5.14, 32.44], [-2.58, 8.28, 30.35], [-1.96, 5.34, 28.23], [-3.42, 7.94, 26.1]], "relaxed_positions_A": [[-2.26, 7.88, 6.62], [-4.24, 3.05, 7.03], [-3.48, 9.49, 7.01], [-5.89, 7.41, 7.18], [-6.6, 5.0, 7.48], [-3.48, 6.73, 7.77], [-2.89, 1.68, 7.58], [-6.46, 2.09, 7.67], [-0.91, 8.23, 8.16], [-1.57, 3.21, 8.53], [-4.1, 4.61, 9.09], [-0.45, 4.98, 9.14], [-6.87, 0.1, 9.29], [-3.86, 1.54, 9.45], [-3.43, 8.56, 9.86], [-5.99, 6.82, 9.79], [-6.42, 3.79, 10.13], [0.29, 8.51, 10.33], [-2.36, 1.92, 11.22], [-3.11, 6.63, 11.53], [-3.46, 3.64, 11.69], [-6.02, 1.84, 11.69], [-5.56, 8.73, 12.04], [-3.68, 0.75, 12.33], [-1.8, 5.27, 12.38], [-5.46, 5.73, 12.42], [-1.12, 2.21, 13.11], [-0.56, 7.02, 13.11], [-3.0, 8.31, 13.8], [0.68, 8.77, 13.83], [-5.89, 3.68, 13.89], [-2.9, 5.31, 14.17], [-3.56, 2.59, 14.52], [-6.12, 0.78, 14.53], [-5.33, 7.45, 14.72], [0.12, 2.52, 14.98], [-1.24, 5.61, 15.92], [-3.12, 0.68, 16.18], [-2.34, 7.35, 16.37], [-4.9, 5.54, 16.37], [-5.56, 2.82, 16.72], [-2.56, 4.45, 17.0], [-0.68, 8.98, 17.06], [-4.34, 9.43, 17.1], [0.0, 5.92, 17.79], [-0.56, 1.11, 17.79], [-3.0, 2.4, 18.48], [-6.66, 2.86, 18.51], [-4.78, 7.38, 18.57], [-1.78, 9.02, 18.85], [-2.49, 6.27, 19.21], [-4.98, 4.51, 19.19], [-5.33, 1.53, 19.35], [-6.07, 6.22, 19.7], [-0.21, 9.26, 20.43], [-1.9, 4.31, 20.74], [-2.39, 1.29, 21.02], [-3.94, 9.3, 21.11], [-4.44, 6.52, 21.44], [-1.41, 8.04, 21.56], [-0.78, 2.96, 21.84], [-4.51, 3.64, 21.81], [-6.34, 8.89, 22.46], [0.34, 4.48, 22.93], [-2.0, 6.02, 23.01], [-5.48, 7.03, 23.29], [-4.88, 1.43, 22.94], [-2.26, 3.01, 23.27], [-2.71, 0.31, 23.64], [-3.62, 7.99, 23.86], [-4.05, 5.02, 24.34], [-5.84, 1.87, 24.92], [-9.6, 7.88, 6.62], [-11.58, 3.05, 7.03], [-10.82, 9.49, 7.01], [-13.23, 7.41, 7.18], [-13.94, 5.0, 7.48], [-10.82, 6.73, 7.77], [-10.23, 1.68, 7.58], [-13.8, 2.09, 7.67], [-8.25, 8.23, 8.16], [-8.91, 3.21, 8.53], [-11.44, 4.61, 9.09], [-7.79, 4.98, 9.14], [-14.21, 0.1, 9.29], [-11.2, 1.54, 9.45], [-10.77, 8.56, 9.86], [-13.33, 6.82, 9.79], [-13.76, 3.79, 10.13], [-7.05, 8.51, 10.33], [-9.7, 1.92, 11.22], [-10.45, 6.63, 11.53], [-10.8, 3.64, 11.69], [-13.36, 1.84, 11.69], [-12.9, 8.73, 12.04], [-11.02, 0.75, 12.33], [-9.14, 5.27, 12.38], [-12.8, 5.73, 12.42], [-8.46, 2.21, 13.11], [-7.9, 7.02, 13.11], [-10.34, 8.31, 13.8], [-6.66, 8.77, 13.83], [-13.23, 3.68, 13.89], [-10.24, 5.31, 14.17], [-10.9, 2.59, 14.52], [-13.46, 0.78, 14.53], [-12.67, 7.45, 14.72], [-7.21, 2.52, 14.98], [-8.58, 5.61, 15.92], [-10.46, 0.68, 16.18], [-9.68, 7.35, 16.37], [-12.24, 5.54, 16.37], [-12.9, 2.82, 16.72], [-9.9, 4.45, 17.0], [-8.02, 8.98, 17.06], [-11.68, 9.43, 17.1], [-7.34, 5.92, 17.79], [-7.9, 1.11, 17.79], [-10.34, 2.4, 18.48], [-14.0, 2.86, 18.51], [-12.12, 7.38, 18.57], [-9.12, 9.02, 18.85], [-9.73, 6.21, 19.22], [-12.34, 4.49, 19.23], [-12.69, 1.54, 19.42], [-13.45, 6.21, 19.63], [-7.58, 9.17, 20.57], [-9.52, 4.12, 20.71], [-9.89, 1.11, 21.27], [-11.11, 9.2, 20.98], [-11.82, 6.57, 21.68], [-8.93, 7.85, 21.45], [-8.12, 3.14, 21.92], [-11.81, 3.44, 21.85], [-13.32, 9.32, 22.75], [-7.08, 4.93, 22.22], [-9.42, 6.04, 23.12], [-13.12, 7.19, 23.27], [-11.89, 1.62, 23.91], [-9.54, 3.32, 23.5], [-9.46, 0.45, 23.82], [-11.54, 7.99, 24.46], [-11.93, 4.76, 24.78], [-15.52, 2.08, 26.29], [-5.33, 7.42, 36.48], [-7.02, 0.8, 34.41], [-5.33, 7.42, 32.34], [-6.91, 0.93, 30.02], [-5.38, 7.05, 28.71], [-7.12, 0.03, 26.74], [-9.84, 0.2, 36.48], [-10.41, 3.21, 34.41], [-9.84, 0.21, 32.34], [-10.34, 3.45, 30.29], [-10.05, 0.23, 28.3], [-10.94, 3.07, 24.93], [-7.59, 3.81, 36.48], [-8.15, 6.81, 34.41], [-7.59, 3.81, 32.34], [-8.75, 6.6, 29.77], [-7.89, 3.65, 27.76], [-7.66, 7.04, 26.43], [0.31, 8.62, 36.48], [-1.37, 2.01, 34.41], [0.31, 8.62, 32.34], [-1.43, 1.99, 30.27], [0.24, 8.69, 27.92], [-3.11, 3.42, 24.92], [-13.23, 2.61, 36.48], [-13.8, 5.61, 34.41], [-13.23, 2.61, 32.34], [-13.57, 5.83, 30.08], [-13.06, 2.69, 28.31], [-13.82, 4.28, 24.78], [-10.98, 6.21, 36.48], [-11.55, 9.22, 34.41], [-10.98, 6.22, 32.34], [-11.66, 8.92, 30.17], [-11.4, 6.43, 26.41], [-12.14, 9.95, 24.3], [-4.2, 1.4, 36.48], [-4.76, 4.41, 34.41], [-4.19, 1.41, 32.34], [-4.7, 4.03, 30.16], [-4.06, 1.44, 27.87], [-5.33, 4.98, 25.78], [-1.94, 5.01, 36.48], [-2.51, 8.02, 34.41], [-1.94, 5.02, 32.34], [-2.44, 8.17, 30.25], [-1.77, 5.1, 28.01], [-3.64, 7.94, 25.8]], "largest_force_eV_per_A": 0.057}, "notes_on_the_results": {"warnings": ["The Fermi level has reached r²SCAN's own conduction band, whose carriers hold it back, so the barriers are less sure. The edges are read just behind the relaxed atoms.", "A negative barrier's size isn't reliable, since the edges were corrected after the charge had settled, and the k-mesh misses the band's extremum. It means that there is little or no barrier, and that the other is about the gap.", "The joined cell has rearranged, moving an atom of Bi in Ba₂Bi₂O₅ by 3.4 Å and an atom of Mg in SrMg by 2.5 Å, and another search could end elsewhere.", "The crystals have begun to react or mix, and the values include that. These atoms have lost at least half of their shortest bonds to their own crystal, and are bonded to the other: 3 O of Ba₂Bi₂O₅ (from Bi to Mg), 2 Bi of Ba₂Bi₂O₅ (from O to Mg) and 2 Mg of SrMg (from Sr to O).", "In the joined cell, through much of the slab of SrMg, some distances between neighbours have changed by about 0.5 Å beyond any strain, so it may no longer have the structure that is named."]}, "run_times": ["structure search with the learned potential PET-MAD and D3 (192 atoms): 658 s on 16 vCPUs (AMD EPYC).", "r²SCAN+rVV10 potentials and edges of a bulk crystal in our DFT code (18 atoms): 12 s on 16 vCPUs (Intel Xeon).", "HSE06 band edges of a bulk crystal in our DFT code (18 atoms): 12 s on 60 vCPUs (AMD EPYC).", "r²SCAN+rVV10 relaxation of a slab in our DFT code, 4 runs (48 to 192 atoms): 286 to 4,393 s each on 16 vCPUs (Intel Xeon).", "r²SCAN+rVV10 single point of a slab in our DFT code (192 atoms): 811 s on 60 vCPUs (Intel Xeon).", "r²SCAN+rVV10 relaxation of a slab in our DFT code, 2 runs (144 to 192 atoms): 203 to 1,253 s each on 16 vCPUs (Intel Xeon).", "r²SCAN+rVV10 single point of a slab in our DFT code, 2 runs (144 to 192 atoms): 154 to 704 s each on 16 vCPUs (Intel Xeon).", "r²SCAN+rVV10 single point of a slab in our DFT code, 2 runs (48 atoms): 214 to 457 s each on 16 vCPUs (Intel Xeon)."]}